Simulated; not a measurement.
{"material": "Ia-3 Sc₂O₃(100) on Cmcm SnSe(010)", "family": "junctions of semiconductors and insulators", "design": {"substrate": "SnSe Cmcm", "film": "Sc2O3", "fit": 1}, "method": "One abrupt interface between two stoichiometric slabs in vacuum, at 0 K, with the film strained to the substrate. Indices are on the axes of each space group's standard setting. Each crystal was relaxed beforehand in r²SCAN+rVV10 in VASP. The learned potential PET-MAD ranked its faces and endings, and with D3 chose the arrangement, and but for magnetic metals and some other magnets set the film's thinning and inner displacements and each slab's far face, which DFT holds as they are. r²SCAN+rVV10 in our DFT code (PAW, 480 eV, dipole correction) relaxed up to 6 Å on each side of the interface, and the same atoms of each slab alone, for up to three pairs of endings. The values are those of the pair with the highest work of separation less the cost of its two cuts, which is the potential's less what the bare slabs gain in DFT. Band edges are those of the unstrained bulk crystals in HSE06, plus any spin–orbit shift from r²SCAN in VASP, lined up by the atoms' potentials in each slab's middle, and followed to the interface along any field there.", "check_against_measurements": {"summary": "The valence offsets were compared with published measurements on 103 pairs, whatever face was measured, and the conduction offsets on 40, many of them derived from measured gaps. They were 0.91 and 0.93 eV off (root mean square). Half of the valence offsets were within 0.38 eV, but 19 missed by over 1 eV, and the worst by 3.9 eV. Sorted afterwards, those with a face that is said to be made neutral by a partly filled plane, or with a warning of a field, did no better than predicting no change, and those with a gap of over 6 eV were about 1.2 eV off. The work and the dipole are unchecked. About a fifth of the library was added after this comparison: most of its magnets, ordered alloys and semimetals, every crystal of over 24 atoms, and those with Pr, Nd or a noble gas.", "properties": {"valence offset": {"bar": "missed, with a mean error in a change of 0.92 eV, against a bar of 0.35 and 1.76 for predicting no change", "least_change_taken_as_resolved": "0.95 eV"}, "conduction offset": {"bar": "missed, with a mean error in a change of 0.70 eV, against a bar of 0.35 and 1.42 for predicting no change", "least_change_taken_as_resolved": "0.95 eV"}}}, "known_limit": "Our DFT code often warns that a k-mesh, which is shifted off Γ, lacks the crystal's symmetry. For 107 bulk crystals with that warning, the HSE06 gaps were within 0.1 eV of VASP's. Its effect on the slabs is untested.", "warnings": ["Only those faces of Sc₂O₃ that have small cells were tried, so it may have one of lower energy.", "Nothing tests how far the two crystals would react in time, or whether this interface could be grown. Other faces, endings or oxygen contents can give very different values."], "caution": "Some of these results are doubtful; see the notes after them.", "substrate": {"formula": "SnSe", "space_group": "Cmcm", "lattice_lengths_A": [4.255, 11.738, 4.228], "face": "(010)", "cells_in_the_ending": 1, "outer_planes_before_relaxing": "SnSe, SnSe at 2.8 Å", "on_the_relaxed_bare_face": "each element's outermost atom lies at a depth of 0.0 Å for Sn and 0.2 Å for Se", "hse06_gap_eV": 0.49, "r2scan_rvv10_gap_without_spin_orbit_coupling_eV": 0.32, "spin_orbit_coupling_included": true, "bare_ionisation_energy_eV": 4.45, "bare_electron_affinity_eV": 3.96}, "film": {"formula": "Sc2O3", "space_group": "Ia-3", "lattice_lengths_A": [9.841, 9.841, 9.841], "face": "(100)", "cells_in_the_ending": 1, "outer_planes_before_relaxing": "O, Sc₂ at 1.2 Å, Sc₂ at 1.5 Å, O₇ at 2.3 Å (the cut goes through a plane of O₈, and leaves it partly filled, with O)", "on_the_relaxed_bare_face": "each element's outermost atom lies at a depth of 0.0 Å for O and 1.0 Å for Sc", "note": "The lattice lengths are the unstrained crystal's, and the bare levels the strained film's.", "hse06_gap_eV": 5.69, "r2scan_rvv10_gap_without_spin_orbit_coupling_eV": 4.42, "spin_orbit_coupling_included": false, "bare_ionisation_energy_eV": 6.74, "bare_electron_affinity_eV": 1.06}, "fit": "1 cell of Sc₂O₃(100) on 5 of SnSe(010), with [010] along [10-2], in 90.0 Å² and 240 atoms; the film is strained by −3.3% and −3.9% in the plane and +3.2% along its normal", "values": {"valence_offset_eV": -3.37, "conduction_offset_eV": 1.82, "work_of_separation_J_per_m2": 0.99, "shortest_distance_across_A": 2.08, "interface_dipole_eV": -1.08, "alignment": "straddling (type I), with the lower conduction edge in SnSe and the higher valence edge in SnSe"}, "standard_errors": {}, "definitions": {"valence_offset_eV": "The film's valence edge less the substrate's.", "conduction_offset_eV": "The film's conduction edge less the substrate's.", "work_of_separation_J_per_m2": "The energy to part the interface into two relaxed slabs, with the film still strained.", "shortest_distance_across_A": "The shortest distance between an atom of the substrate and one of the film.", "interface_dipole_eV": "How far joining raises the film's levels against the substrate's, from where a common vacuum level puts them."}, "search": ["the learned potential PET-MAD, with D3's dispersion, relaxed 32 placings of 2 pairs of endings, and has a work of separation of 1.11 J/m² for this one", "SnSe ends, before relaxing and in one cell of its face, in SnSe, SnSe at 2.8 Å", "Sc₂O₃ ends, before relaxing and in one cell of its face, in O, Sc₂ at 1.2 Å, Sc₂ at 1.5 Å, O₇ at 2.3 Å (the cut goes through a plane of O₈, and leaves it partly filled, with O)"], "other_endings": ["in the same DFT with Sc₂O₃ ending in O₂, Sc₂ at 1.2 Å, Sc₂ at 1.5 Å, O₆ at 2.3 Å (the cut goes through a plane of O₈, and leaves it partly filled, with O₂), which ranks 0.27 J/m² behind: valence offset −3.44 eV, conduction offset +1.76 eV, dipole −0.08 eV and work of separation 0.72 J/m², with a bare ionisation energy of 7.80 eV for Sc₂O₃ and O–Sn nearest across (its joined cell's furthest atom, of Se, moved 1.40 Å; less sure, for a rearranged joined cell)"], "bonding": "shortest distance across 2.08 Å (O–Sn, the film's atom first); contacts within 1.17 times their covalent radii and 0.7 Å of both atoms' shortest: O–Sn 4.4 per nm² at 2.08–2.27 Å, Sc–Se 5.6 per nm² at 2.83–3.16 Å, Sc–Sn 4.4 per nm² at 3.00–3.56 Å", "structure": {"cell_A": [[-8.457, 4.255, 0.0], [-4.228, -8.51, 0.0], [0.0, 0.0, 57.6]], "symbols": "Sn Se Se Sn Sn Se Se Sn Sn Se Se Sn Sn Se Se Sn Sn Se Se Sn Sn Se Se Sn Sn Se Se Sn Sn Se Se Sn Sn Se Se Sn Sn Se Se Sn Sn Se Se Sn Sn Se Se Sn Sn Se Se Sn Sn Se Se Sn Sn Se Se Sn Sn Se Se Sn Sn Se Se Sn Sn Se Se Sn Sn Se Se Sn Sn Se Se Sn O Sc Sc Sc Sc O O O O O O O O O O O Sc Sc Sc Sc Sc Sc Sc Sc O O O O O O O O O O O O Sc Sc Sc Sc Sc Sc Sc Sc O O O O O O O O O O O O Sc Sc Sc Sc Sc Sc Sc Sc O O O O O O O O O O O O Sc Sc Sc Sc Sc Sc Sc Sc O O O O O O O O O O O O Sc Sc Sc Sc Sc Sc Sc Sc O O O O O O O O O O O O Sc Sc Sc Sc Sc Sc Sc Sc O O O O O O O O O O O O Sc Sc Sc Sc Sc Sc Sc Sc O O O O O O O O O O O Sc Sc Sc Sc O", "substrate_atoms": 80, "positions_from_the_learned_potential_A": [[-7.54, -4.42, 6.8], [-5.26, -2.2, 7.05], [-7.38, -4.33, 9.5], [-5.44, -2.32, 9.75], [-7.4, -2.13, 12.74], [-5.29, -4.26, 12.98], [-7.4, -2.13, 15.44], [-5.29, -4.26, 15.69], [-7.4, -4.26, 18.61], [-5.29, -2.13, 18.85], [-7.4, -4.26, 21.31], [-5.29, -2.13, 21.56], [-7.43, -1.65, 24.6], [-5.15, 0.23, 24.69], [-7.26, -1.92, 27.37], [-5.32, -3.9, 27.52], [-7.54, -0.17, 6.8], [-5.26, 2.06, 7.05], [-7.38, -0.08, 9.5], [-5.44, 1.94, 9.75], [-7.4, 2.13, 12.74], [-5.29, 0.0, 12.98], [-7.4, 2.13, 15.44], [-5.29, 0.0, 15.69], [-7.4, 0.0, 18.61], [-5.29, 2.13, 18.85], [-7.4, 0.0, 21.31], [-5.29, 2.13, 21.56], [-7.65, 2.23, 24.31], [-9.25, -4.11, 24.57], [-7.38, 2.26, 27.14], [-5.14, 0.42, 27.27], [-3.31, -4.42, 6.8], [-9.49, 2.06, 7.05], [-3.16, -4.33, 9.5], [-1.21, -2.32, 9.75], [-3.17, -2.13, 12.74], [-9.51, 0.0, 12.98], [-3.17, -2.13, 15.44], [-9.51, 0.0, 15.69], [-3.17, -4.26, 18.61], [-1.06, -2.13, 18.85], [-3.17, -4.26, 21.31], [-1.06, -2.13, 21.56], [-3.1, -1.75, 24.65], [-0.98, 0.1, 24.82], [-3.29, -1.89, 27.52], [-10.23, 0.13, 29.44], [-3.31, -0.17, 6.8], [-5.26, -6.45, 7.05], [-3.16, -0.08, 9.5], [-5.44, -6.57, 9.75], [-7.4, -6.38, 12.74], [-1.06, 0.0, 12.98], [-7.4, -6.38, 15.44], [-1.06, 0.0, 15.69], [-3.17, 0.0, 18.61], [-5.29, -6.38, 18.85], [-3.17, 0.0, 21.31], [-5.29, -6.38, 21.56], [-7.19, -6.02, 24.27], [-5.15, -4.09, 24.84], [-7.16, -6.36, 27.08], [-0.89, 0.29, 27.46], [-11.76, -4.42, 6.8], [-9.49, -2.2, 7.05], [-11.61, -4.33, 9.5], [-9.67, -2.32, 9.75], [-3.17, -6.38, 12.74], [-9.51, -4.26, 12.98], [-3.17, -6.38, 15.44], [-9.51, -4.26, 15.69], [-11.63, -4.26, 18.61], [-9.51, -2.13, 18.85], [-11.63, -4.26, 21.31], [-9.51, -2.13, 21.56], [-3.0, -5.83, 24.4], [-9.43, 0.18, 25.09], [-11.49, -2.18, 27.26], [-10.01, -4.27, 26.97], [-7.25, 3.07, 50.8], [-10.18, -0.5, 49.57], [-11.88, -3.87, 49.81], [-4.81, -4.77, 49.38], [-6.8, 1.76, 49.39], [-3.29, -5.96, 50.28], [-4.93, 2.18, 48.6], [-8.94, 1.0, 48.85], [-5.44, -3.02, 48.74], [-9.43, -1.76, 48.38], [-5.05, -8.08, 48.79], [-3.07, -0.86, 48.12], [-6.4, -0.01, 48.29], [-6.15, -5.46, 48.21], [-7.33, 3.24, 48.16], [-3.17, -4.33, 48.24], [-0.91, -1.53, 47.61], [-4.58, 0.47, 47.5], [-6.69, -3.7, 47.25], [-10.99, -1.66, 46.98], [-3.93, -2.47, 47.37], [-9.81, -5.18, 47.11], [-5.64, -7.1, 47.19], [-8.05, -0.36, 47.29], [-3.06, 1.19, 46.18], [-7.32, -1.98, 46.26], [-2.28, -2.47, 46.22], [-10.61, -3.49, 46.21], [-5.22, -3.59, 45.95], [-4.28, -6.16, 45.96], [-8.18, 1.19, 45.99], [-5.54, 1.81, 45.9], [-9.7, -1.0, 45.74], [-4.56, -1.01, 45.93], [-0.82, -0.23, 45.96], [-8.16, -4.5, 46.0], [-8.92, -2.78, 45.07], [-2.69, -0.64, 45.12], [-8.08, -6.22, 44.71], [-12.06, -3.56, 44.74], [-9.86, 0.77, 44.74], [-5.92, -1.94, 44.75], [-6.89, 1.49, 44.42], [-4.74, -4.85, 44.38], [-6.07, -0.26, 43.63], [-2.86, -4.45, 43.62], [-6.64, -5.29, 43.62], [-7.66, 3.29, 43.63], [-2.14, -1.88, 43.54], [-3.14, 0.65, 43.54], [-7.68, -2.38, 43.54], [-10.28, -3.1, 43.54], [-4.37, -6.61, 43.22], [-8.48, 0.78, 43.21], [-5.14, -3.13, 43.22], [-5.25, 2.24, 43.21], [-6.87, -3.81, 42.21], [-11.09, -1.68, 42.21], [-8.98, 2.58, 42.21], [-4.75, 0.45, 42.21], [-10.35, -4.71, 42.21], [-3.38, -2.9, 42.21], [-7.61, -0.77, 42.21], [-6.12, -6.84, 42.21], [-9.37, -1.0, 41.2], [-1.02, 0.11, 41.21], [-8.6, -4.48, 41.2], [-4.25, -1.34, 41.21], [-7.37, 2.78, 40.88], [-6.37, 0.25, 40.88], [-6.05, -5.23, 40.88], [-3.45, -4.51, 40.88], [-3.43, 1.16, 40.79], [-10.87, -3.16, 40.8], [-7.09, -2.32, 40.8], [-1.84, -2.39, 40.79], [-2.64, -0.61, 40.02], [-8.98, -2.74, 40.02], [-10.18, 0.15, 39.67], [-5.66, -1.38, 39.67], [-7.78, -5.63, 39.67], [-12.3, -4.11, 39.67], [-4.75, -4.87, 39.32], [-6.87, 1.51, 39.33], [-3.96, -6.65, 38.55], [-4.98, 1.94, 38.55], [-8.75, 1.09, 38.54], [-5.55, -3.09, 38.55], [-8.48, -4.0, 38.47], [-9.48, -1.48, 38.47], [-1.34, -0.26, 38.46], [-3.94, -0.97, 38.47], [-6.48, -0.23, 38.14], [-6.37, -5.6, 38.14], [-7.25, 3.25, 38.14], [-3.14, -4.14, 38.14], [-8.98, 2.58, 37.13], [-4.75, 0.45, 37.14], [-6.87, -3.81, 37.13], [-11.09, -1.68, 37.14], [-4.0, -2.58, 37.14], [-9.73, -5.03, 37.13], [-5.5, -7.15, 37.14], [-8.23, -0.46, 37.13], [-3.02, 1.12, 36.13], [-7.36, -2.01, 36.13], [-2.25, -2.35, 36.13], [-10.6, -3.47, 36.13], [-5.25, -3.61, 35.8], [-4.25, -6.13, 35.81], [-8.17, 1.15, 35.81], [-5.57, 1.87, 35.81], [-9.77, -0.96, 35.72], [-4.53, -1.04, 35.72], [-0.75, -0.19, 35.72], [-8.19, -4.52, 35.72], [-8.97, -2.73, 34.98], [-2.66, -0.61, 34.97], [-8.05, -6.23, 34.62], [-12.01, -3.49, 34.64], [-9.93, 0.72, 34.63], [-5.95, -1.97, 34.62], [-6.87, 1.5, 34.27], [-4.73, -4.87, 34.28], [-6.08, -0.26, 33.49], [-2.87, -4.46, 33.43], [-6.61, -5.29, 33.51], [-7.63, 3.29, 33.41], [-2.2, -1.89, 33.4], [-3.15, 0.64, 33.38], [-7.67, -2.41, 33.4], [-10.29, -3.03, 33.45], [-4.38, -6.63, 33.11], [-8.51, 0.79, 33.1], [-5.1, -3.09, 33.08], [-5.25, 2.24, 33.07], [-6.77, -3.81, 32.1], [-11.22, -1.7, 31.96], [-9.11, 2.6, 32.22], [-4.78, 0.48, 32.09], [-10.26, -4.57, 32.25], [-3.41, -2.96, 32.01], [-7.68, -0.77, 32.12], [-6.09, -6.85, 32.09], [-9.38, -1.1, 31.06], [-1.1, 0.02, 31.19], [-8.53, -4.47, 31.17], [-4.21, -1.34, 30.9], [-6.44, 0.28, 30.81], [-6.07, -5.26, 30.79], [-3.4, -4.48, 30.7], [-3.49, 1.14, 30.54], [-10.86, -3.33, 30.78], [-7.06, -2.35, 30.64], [-1.71, -2.42, 30.65], [-2.5, -0.63, 29.98], [-9.07, -2.88, 30.02], [-5.84, -1.18, 29.7], [-7.63, -5.6, 29.7], [-8.94, -4.35, 28.61]], "relaxed_positions_A": [[-7.54, -4.42, 6.8], [-5.26, -2.2, 7.05], [-7.38, -4.33, 9.5], [-5.44, -2.32, 9.75], [-7.4, -2.13, 12.74], [-5.29, -4.26, 12.98], [-7.4, -2.13, 15.44], [-5.29, -4.26, 15.69], [-7.4, -4.26, 18.61], [-5.29, -2.13, 18.85], [-7.4, -4.26, 21.31], [-5.29, -2.13, 21.56], [-7.65, -1.61, 24.84], [-5.44, 0.16, 24.91], [-7.5, -1.85, 27.65], [-5.51, -4.01, 27.69], [-7.54, -0.17, 6.8], [-5.26, 2.06, 7.05], [-7.38, -0.08, 9.5], [-5.44, 1.94, 9.75], [-7.4, 2.13, 12.74], [-5.29, 0.0, 12.98], [-7.4, 2.13, 15.44], [-5.29, 0.0, 15.69], [-7.4, 0.0, 18.61], [-5.29, 2.13, 18.85], [-7.4, 0.0, 21.31], [-5.29, 2.13, 21.56], [-7.54, 2.47, 24.51], [-9.61, -4.19, 24.21], [-7.48, 2.45, 27.27], [-5.55, 0.62, 27.48], [-3.31, -4.42, 6.8], [-9.49, 2.06, 7.05], [-3.16, -4.33, 9.5], [-1.21, -2.32, 9.75], [-3.17, -2.13, 12.74], [-9.51, 0.0, 12.98], [-3.17, -2.13, 15.44], [-9.51, 0.0, 15.69], [-3.17, -4.26, 18.61], [-1.06, -2.13, 18.85], [-3.17, -4.26, 21.31], [-1.06, -2.13, 21.56], [-3.2, -1.85, 25.07], [-1.17, 0.09, 24.97], [-3.5, -1.98, 27.93], [-10.24, 0.12, 29.6], [-3.31, -0.17, 6.8], [-5.26, -6.45, 7.05], [-3.16, -0.08, 9.5], [-5.44, -6.57, 9.75], [-7.4, -6.38, 12.74], [-1.06, 0.0, 12.98], [-7.4, -6.38, 15.44], [-1.06, 0.0, 15.69], [-3.17, 0.0, 18.61], [-5.29, -6.38, 18.85], [-3.17, 0.0, 21.31], [-5.29, -6.38, 21.56], [-7.5, -5.9, 24.3], [-5.42, -4.04, 24.99], [-7.48, -6.34, 27.15], [-1.0, 0.44, 27.57], [-11.76, -4.42, 6.8], [-9.49, -2.2, 7.05], [-11.61, -4.33, 9.5], [-9.67, -2.32, 9.75], [-3.17, -6.38, 12.74], [-9.51, -4.26, 12.98], [-3.17, -6.38, 15.44], [-9.51, -4.26, 15.69], [-11.63, -4.26, 18.61], [-9.51, -2.13, 18.85], [-11.63, -4.26, 21.31], [-9.51, -2.13, 21.56], [-3.25, -5.87, 24.64], [-9.71, 0.23, 24.92], [-11.8, -1.96, 27.42], [-9.68, -4.04, 27.13], [-7.16, 3.06, 51.04], [-10.09, -0.51, 49.81], [-11.79, -3.88, 50.05], [-4.72, -4.79, 49.62], [-6.71, 1.74, 49.63], [-3.2, -5.97, 50.52], [-4.84, 2.17, 48.85], [-8.85, 0.99, 49.1], [-5.35, -3.03, 48.98], [-9.34, -1.77, 48.63], [-4.96, -8.09, 49.03], [-2.97, -0.87, 48.36], [-6.31, -0.02, 48.53], [-6.06, -5.47, 48.45], [-7.23, 3.23, 48.4], [-3.08, -4.34, 48.48], [-0.82, -1.54, 47.85], [-4.49, 0.46, 47.74], [-6.6, -3.71, 47.49], [-10.9, -1.67, 47.22], [-3.84, -2.48, 47.61], [-9.72, -5.19, 47.35], [-5.55, -7.12, 47.43], [-7.96, -0.37, 47.53], [-2.96, 1.18, 46.42], [-7.23, -1.99, 46.5], [-2.19, -2.48, 46.46], [-10.52, -3.5, 46.45], [-5.12, -3.61, 46.19], [-4.18, -6.17, 46.2], [-8.09, 1.18, 46.23], [-5.45, 1.8, 46.14], [-9.6, -1.01, 45.99], [-4.47, -1.02, 46.17], [-0.73, -0.24, 46.2], [-8.07, -4.52, 46.24], [-8.83, -2.79, 45.31], [-2.6, -0.66, 45.37], [-7.99, -6.23, 44.95], [-11.97, -3.57, 44.98], [-9.77, 0.76, 44.98], [-5.83, -1.95, 44.99], [-6.8, 1.48, 44.66], [-4.65, -4.86, 44.62], [-5.98, -0.28, 43.87], [-2.77, -4.46, 43.86], [-6.55, -5.3, 43.86], [-7.57, 3.28, 43.87], [-2.05, -1.89, 43.78], [-3.05, 0.64, 43.78], [-7.59, -2.39, 43.78], [-10.19, -3.11, 43.78], [-4.27, -6.62, 43.46], [-8.39, 0.77, 43.46], [-5.04, -3.14, 43.46], [-5.16, 2.23, 43.45], [-6.77, -3.82, 42.45], [-11.0, -1.69, 42.45], [-8.89, 2.56, 42.45], [-4.66, 0.44, 42.45], [-10.25, -4.72, 42.46], [-3.29, -2.91, 42.45], [-7.52, -0.78, 42.46], [-6.02, -6.85, 42.45], [-9.27, -1.01, 41.44], [-0.93, 0.1, 41.45], [-8.5, -4.49, 41.44], [-4.16, -1.36, 41.45], [-7.27, 2.76, 41.12], [-6.27, 0.24, 41.12], [-5.96, -5.24, 41.12], [-3.36, -4.52, 41.12], [-3.34, 1.15, 41.04], [-10.78, -3.17, 41.04], [-7.0, -2.33, 41.04], [-1.75, -2.4, 41.03], [-2.54, -0.62, 40.27], [-8.89, -2.75, 40.26], [-10.09, 0.14, 39.91], [-5.57, -1.39, 39.91], [-7.69, -5.64, 39.92], [-12.2, -4.12, 39.91], [-4.66, -4.88, 39.56], [-6.77, 1.5, 39.57], [-3.86, -6.66, 38.79], [-4.89, 1.93, 38.79], [-8.66, 1.08, 38.79], [-5.46, -3.1, 38.79], [-8.39, -4.01, 38.71], [-9.39, -1.49, 38.71], [-1.24, -0.27, 38.71], [-3.85, -0.98, 38.71], [-6.39, -0.24, 38.39], [-6.28, -5.61, 38.38], [-7.16, 3.24, 38.39], [-3.04, -4.15, 38.38], [-8.89, 2.57, 37.38], [-4.66, 0.44, 37.38], [-6.77, -3.82, 37.38], [-11.0, -1.69, 37.38], [-3.91, -2.6, 37.38], [-9.63, -5.04, 37.37], [-5.41, -7.16, 37.38], [-8.14, -0.47, 37.37], [-2.93, 1.11, 36.37], [-7.27, -2.02, 36.37], [-2.16, -2.36, 36.37], [-10.5, -3.48, 36.37], [-5.16, -3.62, 36.05], [-4.16, -6.14, 36.05], [-8.07, 1.14, 36.05], [-5.47, 1.86, 36.05], [-9.68, -0.98, 35.96], [-4.43, -1.05, 35.97], [-0.66, -0.21, 35.97], [-8.09, -4.53, 35.96], [-8.87, -2.74, 35.2], [-2.56, -0.62, 35.19], [-7.96, -6.24, 34.83], [-11.92, -3.51, 34.85], [-9.82, 0.71, 34.84], [-5.86, -1.98, 34.84], [-6.77, 1.49, 34.48], [-4.63, -4.88, 34.5], [-5.98, -0.27, 33.71], [-2.77, -4.47, 33.68], [-6.51, -5.3, 33.76], [-7.55, 3.28, 33.64], [-2.08, -1.89, 33.63], [-3.06, 0.63, 33.62], [-7.57, -2.4, 33.64], [-10.2, -3.05, 33.7], [-4.29, -6.64, 33.34], [-8.41, 0.77, 33.33], [-4.99, -3.1, 33.33], [-5.16, 2.22, 33.31], [-6.65, -3.82, 32.32], [-11.11, -1.71, 32.18], [-9.0, 2.58, 32.4], [-4.69, 0.46, 32.29], [-10.17, -4.58, 32.46], [-3.31, -2.96, 32.23], [-7.58, -0.78, 32.31], [-6.0, -6.86, 32.29], [-9.3, -1.09, 31.28], [-1.03, -0.0, 31.41], [-8.41, -4.46, 31.49], [-4.12, -1.33, 31.16], [-6.33, 0.27, 31.03], [-5.98, -5.27, 31.04], [-3.35, -4.48, 30.95], [-3.39, 1.14, 30.77], [-10.78, -3.34, 31.04], [-6.94, -2.35, 30.88], [-1.63, -2.44, 30.86], [-2.42, -0.64, 30.17], [-8.95, -2.9, 30.26], [-5.72, -1.19, 29.87], [-7.55, -5.59, 29.9], [-8.95, -4.45, 29.04]], "largest_force_eV_per_A": 0.054}, "notes_on_the_results": {"warnings": ["In the slab of Sc₂O₃, the elements' potentials have shifted from the bulk's by amounts that differ by 0.34 eV, and their mean places its edges.", "Sc₂O₃'s bare levels, and so the dipole, are those of its partly filled plane, and may be far from a real surface's. So may the line-up, where the crystals hardly bond.", "The joined cell has rearranged, moving an atom of Sn in SnSe by 2.3 Å, and another search could end elsewhere.", "The crystals have begun to react or mix, and the values include that. These atoms have lost at least half of their shortest bonds to their own crystal, and are bonded to the other: 1 Sn of SnSe (from Se to O).", "Alone, the slab of Sc₂O₃ has rearranged, moving an atom of O by 1.8 Å. Its bare levels are that slab's, and the work is measured against it."]}, "run_times": ["structure search with the learned potential PET-MAD and D3 (240 atoms): 1,159 s on 16 vCPUs (AMD EPYC).", "r²SCAN+rVV10 potentials and edges of a bulk crystal in our DFT code, 2 runs (4 to 40 atoms): 6 to 10 s each on 16 vCPUs (AMD EPYC, Intel Xeon).", "HSE06 band edges of a bulk crystal in our DFT code (4 atoms): 9 s on 16 vCPUs (AMD EPYC).", "HSE06 band edges of a bulk crystal in our DFT code (40 atoms): 41 s on 60 vCPUs (AMD EPYC).", "r²SCAN+rVV10 relaxation of a slab in our DFT code, 5 runs (80 to 240 atoms): 199 to 3,080 s each on 16 vCPUs (AMD EPYC, Intel Xeon).", "r²SCAN+rVV10 single point of a slab in our DFT code, 5 runs (80 to 240 atoms): 78 to 801 s each on 16 vCPUs (Intel Xeon)."]}